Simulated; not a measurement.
{"formula": "MnAs2Se4", "space_group": "C2/m", "property": "altermagnetism and spin splitting", "method": {"name": "r²SCAN+rVV10", "program": "dft", "known_error": "Its classing of a given order agreed with a second analysis for all 137 antiferromagnets in our tests, so it is as sure as the calculated order and structure."}, "notes": ["The remaining notes are on the crystal's structure and ground state.", "A non-collinear magnetic order, of which none was calculated, may be lower.", "Without a U, the gap in r²SCAN+rVV10 of a compound with moments on an open d shell can be several times too narrow.", "r²SCAN+rVV10 can choose the wrong magnetic order, or give one to a crystal that really has none."], "values": {"is_altermagnet": false, "largest_spin_moment_within_a_sphere_μB": 4.33}, "structure": {"cell": {"a": 13.154, "b": 3.76, "c": 14.923, "beta": 115.92}, "sites": [["Mn", "2a", 0, 0, 0], ["Mn", "2d", 0, 0.5, 0.5], ["As", "4i", 0.1418, 0, 0.3822], ["As", "4i", 0.2386, 0, 0.8751], ["Se", "4i", 0.1598, 0, 0.5516], ["Se", "4i", 0.1706, 0, 0.1799], ["Se", "4i", 0.3831, 0, 0.0449], ["Se", "4i", 0.497, 0, 0.3188]], "relaxed_in": "r²SCAN+rVV10", "starting_structure": "a guess, made by putting other elements into another crystal's structure, and relaxing or resizing it with learned potentials"}, "ground_state": {"method": "r²SCAN+rVV10", "program": "dft", "energy_above_hull_meV_per_atom": 19, "magnetic_order": "antiferromagnetic"}, "notes_on_the_results": {"notes": ["In the calculated order, spins are parallel out to 3.76 Å, and opposed in all of the Mn1–Mn1 pairs at 6.84 Å and in all of the Mn2–Mn2 pairs at 6.84 Å. An element's sites are numbered as they come in the structure. The real crystal's pattern can be another.", "It isn't an altermagnet, since a translation takes one spin's atoms to the other's, which makes the two spins' bands the same at every k-point. None of the orders that were searched is one."]}}